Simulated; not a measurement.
{"material": "amorphous Si₈₂Al₁₈ oxynitride with 22% N", "family": "silicate, aluminate and oxynitride glasses", "design": {"Al": 18, "Mg": 0, "Sr": 0, "La": 0, "Y": 0, "Sc": 0, "Ta": 0, "Ti": 0, "nitrogen": 22}, "nominal_atomic_percent": {"Si": 30.14, "Al": 6.62, "O": 49.33, "N": 13.91}, "method": "One small cell of this glass, which a learned potential quenched from the melt. r²SCAN in the DFT code relaxed the atoms without spin, in a cell whose volume the potential had set, and HSE06 was run on the result. A gap lies between a cell's highest filled and lowest empty levels at Γ, so tail and defect states count. The formation energy is from the elements' crystals and O₂ and N₂ molecules, with no correction. The quench is many orders of magnitude faster than any real melt's, and the glass has no hydrogen or pores, so a deposited film may be denser or lighter. This composition may crystallise, unmix or lose nitrogen when it is really melted.", "check_against_measurements": "None of these values has been checked against measurements.", "atoms_in_the_cell": {"Al": 6, "N": 12, "O": 41, "Si": 25}, "shows_crystalline_order": false, "formation_energy_ev_per_atom": -2.465, "r2scan_gap_ev": 4.349, "hse06_gap_ev": 5.311, "relaxation": {"converged": true, "steps": 6, "energy_change_ev": -0.076, "largest_force_left_ev_per_angstrom": 0.023}, "structure_from_the_learned_potential": {"cubic_cell_side_angstrom": 10.365, "positions_angstrom": {"Al": [[9.115, 8.364, 5.374], [2.517, 4.591, 4.458], [0.291, 8.97, 2.285], [6.038, 8.725, 2.335], [2.66, 0.557, 8.3], [9.566, 1.481, 2.031]], "N": [[4.373, 9.107, 3.018], [5.347, 3.358, 6.588], [5.898, 8.746, 8.28], [1.508, 6.36, 8.396], [2.168, 2.789, 4.378], [2.501, 8.073, 4.742], [6.664, 7.012, 2.447], [0.185, 7.672, 6.359], [2.321, 9.223, 7.42], [2.544, 5.12, 0.537], [2.594, 2.111, 7.083], [4.454, 9.775, 5.764]], "O": [[3.127, 1.581, 1.868], [4.369, 0.476, 8.403], [10.249, 8.144, 3.888], [7.885, 4.995, 1.113], [9.356, 1.692, 8.27], [7.169, 1.821, 4.726], [3.555, 6.476, 2.785], [4.569, 1.453, 3.916], [8.387, 9.371, 9.323], [2.0, 0.837, 9.878], [9.006, 3.002, 2.54], [6.931, 0.838, 9.375], [9.267, 6.703, 9.11], [1.044, 2.773, 1.155], [5.97, 5.492, 4.744], [3.589, 4.804, 5.918], [4.026, 6.803, 9.225], [3.443, 4.308, 8.476], [8.54, 9.98, 5.557], [0.406, 8.758, 8.993], [1.886, 8.338, 2.09], [0.085, 5.079, 1.959], [6.529, 6.693, 9.909], [0.203, 4.476, 9.809], [6.401, 0.791, 6.876], [3.613, 4.016, 2.913], [0.728, 0.401, 1.916], [5.64, 6.106, 7.317], [9.151, 1.173, 0.413], [6.508, 9.943, 3.738], [8.859, 0.311, 3.093], [1.827, 0.295, 5.205], [8.377, 5.28, 3.662], [7.719, 7.427, 5.0], [0.082, 2.284, 6.014], [9.635, 8.31, 1.018], [6.263, 9.267, 0.719], [9.906, 4.448, 7.478], [5.218, 5.117, 1.116], [7.92, 3.1, 6.754], [1.259, 5.742, 4.516]], "Si": [[0.999, 4.378, 0.822], [7.183, 6.343, 3.964], [3.083, 8.041, 3.1], [1.783, 1.31, 1.003], [3.673, 3.408, 7.14], [5.236, 10.083, 7.295], [6.649, 2.253, 6.234], [1.164, 8.01, 7.747], [5.312, 5.045, 6.128], [3.359, 2.34, 3.274], [9.462, 2.904, 7.138], [2.864, 5.663, 9.229], [5.532, 7.078, 8.65], [8.917, 4.57, 2.323], [7.863, 0.394, 4.338], [6.607, 5.997, 1.047], [6.657, 9.585, 9.59], [1.627, 1.858, 5.682], [4.89, 10.222, 4.164], [9.525, 8.18, 9.804], [10.351, 5.537, 8.612], [0.991, 7.281, 4.889], [8.562, 0.864, 9.384], [2.745, 9.406, 5.798], [3.758, 5.243, 1.752]]}}, "structure_relaxed_by_dft": {"cubic_cell_side_angstrom": 10.365, "positions_angstrom": {"Al": [[9.105, 8.381, 5.377], [2.489, 4.594, 4.461], [0.282, 8.948, 2.278], [6.036, 8.746, 2.329], [2.662, 0.547, 8.325], [9.569, 1.5, 2.017]], "N": [[4.366, 9.12, 3.006], [5.35, 3.353, 6.575], [5.887, 8.751, 8.286], [1.514, 6.344, 8.393], [2.15, 2.793, 4.38], [2.487, 8.078, 4.732], [6.652, 7.029, 2.449], [0.186, 7.693, 6.361], [2.333, 9.221, 7.428], [2.552, 5.099, 0.533], [2.578, 2.103, 7.085], [4.431, 9.792, 5.765]], "O": [[3.128, 1.563, 1.882], [4.379, 0.504, 8.4], [10.228, 8.131, 3.887], [7.891, 5.016, 1.113], [9.418, 1.649, 8.266], [7.208, 1.872, 4.738], [3.581, 6.492, 2.764], [4.549, 1.465, 3.945], [8.402, 9.355, 9.322], [1.998, 0.836, 9.899], [8.977, 3.011, 2.541], [6.96, 0.821, 9.33], [9.294, 6.671, 9.125], [1.028, 2.762, 1.181], [5.97, 5.49, 4.737], [3.579, 4.798, 5.923], [4.028, 6.794, 9.233], [3.46, 4.297, 8.467], [8.561, 10.009, 5.546], [0.428, 8.752, 9.011], [1.881, 8.324, 2.08], [0.085, 5.074, 1.947], [6.533, 6.712, 9.908], [0.227, 4.436, 9.798], [6.388, 0.774, 6.822], [3.597, 4.03, 2.924], [0.722, 0.397, 1.932], [5.631, 6.111, 7.31], [9.142, 1.179, 0.402], [6.507, 9.972, 3.753], [8.842, 0.332, 3.077], [1.81, 0.29, 5.201], [8.381, 5.31, 3.662], [7.688, 7.455, 5.014], [0.064, 2.27, 6.0], [9.62, 8.282, 1.018], [6.282, 9.293, 0.714], [9.924, 4.426, 7.471], [5.226, 5.124, 1.111], [7.912, 3.08, 6.832], [1.236, 5.747, 4.51]], "Si": [[1.005, 4.361, 0.824], [7.181, 6.365, 3.965], [3.079, 8.045, 3.094], [1.778, 1.298, 1.021], [3.672, 3.385, 7.13], [5.222, 10.095, 7.283], [6.656, 2.257, 6.245], [1.175, 8.011, 7.754], [5.302, 5.046, 6.12], [3.35, 2.341, 3.278], [9.472, 2.879, 7.155], [2.874, 5.645, 9.219], [5.527, 7.079, 8.646], [8.919, 4.577, 2.326], [7.87, 0.434, 4.34], [6.613, 6.012, 1.051], [6.673, 9.583, 9.584], [1.618, 1.847, 5.681], [4.886, 10.229, 4.165], [9.54, 8.156, 9.806], [0.002, 5.507, 8.613], [0.977, 7.292, 4.885], [8.584, 0.841, 9.372], [2.733, 9.402, 5.795], [3.764, 5.243, 1.751]]}}, "run_times": ["a learned potential's quench at 7 K/ps in LAMMPS, 4 melts to a run, 4 runs (400 atoms): 2,938 to 5,329 s each on 4 vCPUs (AMD EPYC, Intel Xeon).", "a learned potential's quench of 6 small cells in LAMMPS (79 atoms): 406 s on 4 vCPUs (AMD EPYC).", "r²SCAN relaxation, 6 runs (79 to 84 atoms): 17 to 74 s each on 16 vCPUs (AMD EPYC, Intel Xeon).", "r²SCAN single point, 6 runs (79 to 84 atoms): 6 to 12 s each on 16 vCPUs (AMD EPYC, Intel Xeon).", "HSE06 single point, 6 runs (79 to 84 atoms): 13 to 37 s each on 16 vCPUs (AMD EPYC, Intel Xeon)."]}